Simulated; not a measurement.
{"material": "R-3m RbSmSe₂(10-11) on P-4m2 InGaP₂(112) [zincblende (110)]", "family": "junctions of semiconductors and insulators", "design": {"substrate": "InGaP2", "film": "RbSmSe2", "fit": 1}, "method": "One abrupt interface between two stoichiometric slabs in vacuum, at 0 K, with the film strained to the substrate. Indices are on the axes of each space group's standard setting. Each crystal was relaxed beforehand in r²SCAN+rVV10 in VASP. The learned potential PET-MAD ranked its faces and endings, and with D3 chose the arrangement, and but for magnetic metals and some other magnets set the film's thinning and inner displacements and each slab's far face, which DFT holds as they are. r²SCAN+rVV10 in our DFT code (PAW, 480 eV, dipole correction) relaxed up to 6 Å on each side of the interface, and the same atoms of each slab alone, for up to three pairs of endings. The values are those of the pair with the highest work of separation less the cost of its two cuts, which is the potential's less what the bare slabs gain in DFT. Band edges are those of the unstrained bulk crystals in HSE06, plus any spin–orbit shift from r²SCAN in VASP, lined up by the atoms' potentials in each slab's middle, and followed to the interface along any field there.", "check_against_measurements": {"summary": "The valence offsets were compared with published measurements on 103 pairs, whatever face was measured, and the conduction offsets on 40, many of them derived from measured gaps. They were 0.91 and 0.93 eV off (root mean square). Half of the valence offsets were within 0.38 eV, but 19 missed by over 1 eV, and the worst by 3.9 eV. Sorted afterwards, those with a face that is said to be made neutral by a partly filled plane, or with a warning of a field, did no better than predicting no change, and those with a gap of over 6 eV were about 1.2 eV off. The work and the dipole are unchecked. About a fifth of the library was added after this comparison: most of its magnets, ordered alloys and semimetals, every crystal of over 24 atoms, and those with Pr, Nd or a noble gas.", "properties": {"valence offset": {"bar": "missed, with a mean error in a change of 0.92 eV, against a bar of 0.35 and 1.76 for predicting no change", "least_change_taken_as_resolved": "0.95 eV"}, "conduction offset": {"bar": "missed, with a mean error in a change of 0.70 eV, against a bar of 0.35 and 1.42 for predicting no change", "least_change_taken_as_resolved": "0.95 eV"}}}, "known_limit": "Where our DFT code holds a lanthanide's 4f shell in the core, it uses pslibrary's PAW files with an added f projector. That projector was set by agreement with VASP, so a repeat in VASP isn't wholly independent.", "warnings": ["The 4f electrons of Sm are held in the core, as for a trivalent atom, by pslibrary's PAW files with an added f projector that was set by agreement with VASP.", "InGaP₂ is a small ordered cell, which stands for a crystal whose mixed atoms are usually disordered. Its gap and band edges may differ from a random one's by a few tenths of an eV.", "Nothing tests how far the two crystals would react in time, or whether this interface could be grown. Other faces, endings or oxygen contents can give very different values."], "caution": "Some of these results are doubtful; see the notes after them.", "substrate": {"formula": "InGaP2", "space_group": "P-4m2", "lattice_lengths_A": [3.985, 3.985, 5.709], "face": "(112)", "cells_in_the_ending": 1, "outer_planes_before_relaxing": "InGaP₂, InGaP₂ at 2.1 Å", "on_the_relaxed_bare_face": "each element's outermost atom lies at a depth of 0.0 Å for P, 0.7 Å for In and 0.8 Å for Ga", "hse06_gap_eV": 1.78, "r2scan_rvv10_gap_without_spin_orbit_coupling_eV": 1.39, "spin_orbit_coupling_included": true, "bare_ionisation_energy_eV": 5.57, "bare_electron_affinity_eV": 3.79}, "film": {"formula": "RbSmSe2", "space_group": "R-3m", "lattice_lengths_A": [4.289, 4.289, 23.726], "face": "(10-11)", "cells_in_the_ending": 2, "outer_planes_before_relaxing": "Rb, Se₂ at 0.9 Å, Sm₂ at 1.8 Å, Se₂ at 2.8 Å", "on_the_relaxed_bare_face": "each element's outermost atom lies at a depth of 0.0 Å for Rb, 1.0 Å for Se and 2.1 Å for Sm", "note": "The lattice lengths are the unstrained crystal's, and the bare levels the strained film's.", "hse06_gap_eV": 2.51, "r2scan_rvv10_gap_without_spin_orbit_coupling_eV": 2.19, "spin_orbit_coupling_included": true, "bare_ionisation_energy_eV": 4.51, "bare_electron_affinity_eV": 2.0}, "fit": "4 cells of RbSmSe₂(10-11) on 3 of InGaP₂(112), with [2-31-1] along [20-1], in 135.6 Å² and 212 atoms; the film is strained by +3.7% and −4.8% in the plane and +1.3% along its normal", "values": {"valence_offset_eV": -0.42, "conduction_offset_eV": 0.31, "work_of_separation_J_per_m2": 0.54, "shortest_distance_across_A": 2.49, "interface_dipole_eV": -1.48, "alignment": "straddling (type I), with the lower conduction edge in InGaP₂ and the higher valence edge in InGaP₂"}, "standard_errors": {}, "definitions": {"valence_offset_eV": "The film's valence edge less the substrate's.", "conduction_offset_eV": "The film's conduction edge less the substrate's.", "work_of_separation_J_per_m2": "The energy to part the interface into two relaxed slabs, with the film still strained.", "shortest_distance_across_A": "The shortest distance between an atom of the substrate and one of the film.", "interface_dipole_eV": "How far joining raises the film's levels against the substrate's, from where a common vacuum level puts them."}, "search": ["the learned potential PET-MAD, with D3's dispersion, relaxed 32 placings, and has a work of separation of 0.54 J/m² for this one", "InGaP₂ ends, before relaxing and in one cell of its face, in InGaP₂, InGaP₂ at 2.1 Å", "RbSmSe₂(10-11) is made neutral by a partly filled outer plane, and ends, before relaxing and in 2 cells of its face, in Rb, Se₂ at 0.9 Å, Sm₂ at 1.8 Å, Se₂ at 2.8 Å", "InGaP₂'s indices are on its ordered cell's axes, and its (112) is the (110) face of its parent zincblende", "the potential has no spin, and was given Y in place of Sm"], "other_endings": [], "bonding": "shortest distance across 2.49 Å (Se–Ga, the film's atom first); contacts within 1.17 times their covalent radii and 0.7 Å of both atoms' shortest: Se–Ga 0.7 per nm² at 2.49 Å, Se–In 1.5 per nm² at 2.66–2.74 Å, Rb–P 3.7 per nm² at 2.98–3.56 Å, Sm–P 2.2 per nm² at 3.20–3.28 Å, Rb–Ga 0.7 per nm² at 3.25 Å", "structure": {"cell_A": [[5.635, 8.022, 0.0], [-11.27, 8.022, 0.0], [0.0, 0.0, 53.76]], "symbols": "P In Ga P P In Ga P P In Ga P P In Ga P P In Ga P P In Ga P P In Ga P P In Ga P P In Ga P P In Ga P P In Ga P P In Ga P P In Ga P P In Ga P P In Ga P P In Ga P P In Ga P P In Ga P P In Ga P P In Ga P P In Ga P P In Ga P P In Ga P P In Ga P P In Ga P P In Ga P P In Ga P P In Ga P P In Ga P P In Ga P P In Ga P P In Ga P P In Ga P Rb Se Se Sm Sm Se Se Rb Rb Se Se Sm Sm Se Se Rb Rb Se Se Sm Sm Se Se Rb Rb Se Se Sm Sm Se Se Rb Rb Se Se Sm Sm Se Se Rb Rb Se Se Sm Sm Se Se Rb Rb Se Se Sm Sm Se Se Rb Rb Se Se Sm Sm Se Se Rb Rb Se Se Sm Sm Se Se Rb Rb Se Se Sm Sm Se Se Rb", "substrate_atoms": 132, "positions_from_the_learned_potential_A": [[-1.46, 9.68, 6.82], [-6.01, 11.84, 7.48], [5.23, 7.75, 7.54], [-7.32, 5.89, 6.97], [-9.87, 7.71, 9.04], [-2.82, 9.8, 8.99], [-2.83, 13.81, 9.07], [-4.22, 11.9, 9.21], [-7.05, 5.73, 11.02], [-5.65, 15.86, 11.14], [-5.65, 11.82, 11.14], [-1.45, 9.91, 11.17], [-4.23, 11.76, 13.03], [-2.82, 13.86, 13.12], [-2.82, 9.84, 13.12], [-9.86, 7.92, 13.2], [-1.41, 9.78, 15.04], [-5.64, 11.88, 15.12], [-5.64, 15.89, 15.12], [-7.04, 5.95, 15.21], [-9.86, 7.8, 17.04], [-2.82, 9.9, 17.13], [-2.82, 13.91, 17.13], [-4.23, 11.99, 17.21], [-7.04, 5.83, 19.05], [-5.64, 15.94, 19.13], [-5.64, 11.93, 19.13], [-1.41, 10.01, 19.22], [-4.23, 11.87, 21.05], [-2.82, 13.96, 21.14], [-2.82, 9.95, 21.14], [-4.23, 8.03, 21.22], [-1.46, 9.88, 23.09], [-5.61, 11.96, 23.19], [-5.6, 15.95, 23.2], [-7.09, 6.09, 23.24], [-9.9, 7.88, 25.24], [-2.78, 10.05, 25.3], [-2.78, 14.0, 25.24], [-4.23, 12.11, 25.31], [-6.97, 5.79, 27.11], [-5.54, 7.88, 27.01], [-5.74, 12.08, 27.17], [-1.29, 10.16, 27.44], [-7.09, 9.68, 6.82], [-0.38, 3.82, 7.48], [-0.4, 7.75, 7.54], [3.95, 5.89, 6.97], [1.4, 7.71, 9.04], [-8.45, 9.8, 8.99], [2.81, 5.79, 9.07], [1.41, 3.87, 9.21], [-7.05, 13.75, 11.02], [-0.02, 7.84, 11.14], [-0.02, 3.8, 11.14], [-7.09, 9.91, 11.17], [1.41, 3.74, 13.03], [2.82, 5.83, 13.12], [-8.45, 9.84, 13.12], [1.41, 7.92, 13.2], [-7.04, 9.78, 15.04], [-0.0, 3.85, 15.12], [0.0, 7.86, 15.12], [-7.04, 13.97, 15.21], [1.41, 7.8, 17.04], [-8.45, 9.9, 17.13], [2.82, 5.89, 17.13], [1.41, 3.97, 17.21], [-7.04, 13.85, 19.05], [-0.0, 7.92, 19.13], [-0.0, 3.91, 19.13], [-7.04, 10.01, 19.22], [1.41, 3.85, 21.05], [2.82, 5.94, 21.14], [-8.45, 9.95, 21.14], [-9.86, 8.03, 21.22], [-7.11, 9.91, 23.13], [0.02, 3.9, 23.12], [-0.02, 7.98, 23.08], [4.22, 6.01, 23.29], [1.41, 7.83, 24.99], [-8.39, 9.92, 25.37], [2.79, 5.91, 25.24], [1.36, 3.98, 25.3], [3.94, 5.83, 27.34], [5.22, 8.01, 27.1], [-0.66, 4.08, 26.53], [-6.91, 10.01, 27.5], [-1.46, 1.66, 6.82], [-0.38, 11.84, 7.48], [-6.04, 7.75, 7.54], [-1.68, 5.89, 6.97], [-4.23, 7.71, 9.04], [2.82, 9.8, 8.99], [-2.83, 5.79, 9.07], [-4.22, 3.87, 9.21], [-1.42, 5.73, 11.02], [-5.65, 7.84, 11.14], [-0.02, 11.82, 11.14], [-1.45, 1.89, 11.17], [-4.23, 3.74, 13.03], [-2.82, 5.83, 13.12], [2.82, 9.84, 13.12], [-4.23, 7.92, 13.2], [-1.41, 1.76, 15.04], [0.0, 11.88, 15.12], [-5.64, 7.86, 15.12], [-1.41, 5.95, 15.21], [-4.23, 7.8, 17.04], [2.82, 9.9, 17.13], [-2.82, 5.89, 17.13], [-4.23, 3.97, 17.21], [-1.41, 5.83, 19.05], [-5.64, 7.92, 19.13], [-0.0, 11.93, 19.13], [-1.41, 1.99, 19.22], [-4.23, 3.85, 21.05], [-2.82, 5.94, 21.14], [2.82, 9.95, 21.14], [1.41, 8.03, 21.22], [-1.39, 1.81, 23.04], [-0.09, 12.0, 23.04], [-5.68, 8.02, 23.1], [-1.35, 6.03, 23.14], [-4.2, 7.98, 24.93], [2.75, 9.94, 25.07], [-2.83, 6.08, 24.97], [-4.14, 4.09, 24.98], [-1.81, 5.97, 27.09], [-0.41, 7.96, 26.65], [-0.16, 11.95, 26.54], [-1.7, 2.15, 27.29], [-2.75, 7.81, 46.94], [-1.22, 10.55, 45.93], [0.19, 6.61, 45.94], [-6.27, 5.01, 44.8], [-7.62, 9.07, 44.78], [-5.12, 7.59, 44.1], [-3.78, 3.63, 44.05], [-3.43, 10.29, 43.34], [-1.92, 6.18, 43.25], [-1.53, 12.8, 42.2], [-8.56, 8.78, 42.2], [-6.17, 7.37, 41.38], [0.88, 11.38, 41.38], [-5.22, 9.81, 40.38], [-3.81, 5.8, 40.38], [-0.6, 4.43, 39.52], [-2.01, 8.45, 39.52], [-7.26, 7.08, 38.66], [-0.22, 11.09, 38.66], [-6.31, 9.52, 37.66], [-4.9, 5.51, 37.66], [-2.55, 3.94, 36.66], [-3.96, 7.95, 36.66], [-0.75, 6.58, 35.8], [-2.16, 10.59, 35.8], [-7.41, 9.23, 34.94], [-6.0, 5.22, 34.94], [-3.7, 3.71, 34.02], [-5.11, 7.76, 34.03], [-2.76, 6.38, 33.12], [-4.25, 10.27, 32.91], [-0.9, 8.49, 30.72], [0.48, 5.03, 32.42], [0.87, 11.33, 31.31], [-6.31, 7.38, 31.52], [-3.87, 5.86, 30.64], [-5.52, 9.94, 30.39], [-3.79, 8.16, 29.01], [-1.46, 4.68, 30.0], [-8.48, 7.36, 29.15], [-5.56, 15.84, 46.94], [1.6, 2.53, 45.93], [-8.27, 6.61, 45.94], [2.18, 5.01, 44.8], [0.83, 9.07, 44.78], [3.33, 7.59, 44.1], [-6.6, 11.65, 44.05], [-0.62, 2.27, 43.34], [-4.74, 14.21, 43.25], [1.29, 4.78, 42.2], [-0.1, 8.78, 42.2], [2.29, 7.37, 41.38], [-7.57, 11.38, 41.38], [-2.4, 1.79, 40.38], [-6.63, 13.82, 40.38], [-3.42, 12.46, 39.52], [-10.46, 8.45, 39.52], [1.19, 7.08, 38.66], [-8.67, 11.09, 38.66], [2.14, 9.52, 37.66], [3.55, 5.51, 37.66], [-5.37, 11.96, 36.66], [4.5, 7.95, 36.66], [-9.2, 6.58, 35.8], [0.66, 2.57, 35.8], [1.04, 9.23, 34.94], [2.45, 5.22, 34.94], [-6.49, 11.76, 34.0], [3.35, 7.76, 33.98], [-5.56, 14.26, 33.02], [-1.31, 2.28, 33.12], [-9.43, 8.91, 32.42], [-2.22, 12.55, 31.85], [-7.72, 11.51, 31.4], [2.34, 7.51, 31.25], [-6.7, 14.02, 30.41], [-2.28, 2.12, 30.43], [0.02, 0.53, 29.73], [-4.54, 12.4, 29.32], [1.59, 3.59, 28.81]], "relaxed_positions_A": [[-1.46, 9.68, 6.82], [-6.01, 11.84, 7.48], [5.23, 7.75, 7.54], [-7.32, 5.89, 6.97], [-9.87, 7.71, 9.04], [-2.82, 9.8, 8.99], [-2.83, 13.81, 9.07], [-4.22, 11.9, 9.21], [-7.05, 5.73, 11.02], [-5.65, 15.86, 11.14], [-5.65, 11.82, 11.14], [-1.45, 9.91, 11.17], [-4.23, 11.76, 13.03], [-2.82, 13.86, 13.12], [-2.82, 9.84, 13.12], [-9.86, 7.92, 13.2], [-1.41, 9.78, 15.04], [-5.64, 11.88, 15.12], [-5.64, 15.89, 15.12], [-7.04, 5.95, 15.21], [-9.86, 7.8, 17.04], [-2.82, 9.9, 17.13], [-2.82, 13.91, 17.13], [-4.23, 11.99, 17.21], [-7.04, 5.83, 19.05], [-5.64, 15.94, 19.13], [-5.64, 11.93, 19.13], [-1.41, 10.01, 19.22], [-4.23, 11.87, 21.05], [-2.82, 13.96, 21.14], [-2.82, 9.95, 21.14], [-4.23, 8.03, 21.22], [-1.45, 9.89, 23.09], [-5.6, 11.95, 23.19], [-5.6, 15.94, 23.2], [-7.08, 6.1, 23.24], [-9.89, 7.86, 25.25], [-2.76, 10.04, 25.31], [-2.76, 14.0, 25.26], [-4.21, 12.11, 25.32], [-6.94, 5.77, 27.12], [-5.53, 7.89, 27.02], [-5.73, 12.07, 27.17], [-1.26, 10.16, 27.43], [-7.09, 9.68, 6.82], [-0.38, 3.82, 7.48], [-0.4, 7.75, 7.54], [3.95, 5.89, 6.97], [1.4, 7.71, 9.04], [-8.45, 9.8, 8.99], [2.81, 5.79, 9.07], [1.41, 3.87, 9.21], [-7.05, 13.75, 11.02], [-0.02, 7.84, 11.14], [-0.02, 3.8, 11.14], [-7.09, 9.91, 11.17], [1.41, 3.74, 13.03], [2.82, 5.83, 13.12], [-8.45, 9.84, 13.12], [1.41, 7.92, 13.2], [-7.04, 9.78, 15.04], [0.0, 3.85, 15.12], [0.0, 7.86, 15.12], [-7.04, 13.97, 15.21], [1.41, 7.8, 17.04], [-8.45, 9.9, 17.13], [2.82, 5.89, 17.13], [1.41, 3.97, 17.21], [-7.04, 13.85, 19.05], [0.0, 7.92, 19.13], [0.0, 3.91, 19.13], [-7.04, 10.01, 19.22], [1.41, 3.85, 21.05], [2.82, 5.94, 21.14], [-8.45, 9.95, 21.14], [-9.86, 8.03, 21.22], [-7.11, 9.91, 23.13], [0.02, 3.89, 23.13], [-0.02, 7.98, 23.09], [4.22, 6.01, 23.29], [1.39, 7.83, 25.0], [-8.39, 9.91, 25.36], [2.79, 5.92, 25.23], [1.37, 3.99, 25.29], [3.94, 5.82, 27.32], [5.23, 8.01, 27.12], [-0.66, 4.07, 26.52], [-6.92, 10.02, 27.48], [-1.46, 1.66, 6.82], [-0.38, 11.84, 7.48], [-6.04, 7.75, 7.54], [-1.68, 5.89, 6.97], [-4.23, 7.71, 9.04], [2.82, 9.8, 8.99], [-2.83, 5.79, 9.07], [-4.22, 3.87, 9.21], [-1.42, 5.73, 11.02], [-5.65, 7.84, 11.14], [-0.02, 11.82, 11.14], [-1.45, 1.89, 11.17], [-4.23, 3.74, 13.03], [-2.82, 5.83, 13.12], [2.82, 9.84, 13.12], [-4.23, 7.92, 13.2], [-1.41, 1.76, 15.04], [0.0, 11.88, 15.12], [-5.64, 7.86, 15.12], [-1.41, 5.95, 15.21], [-4.23, 7.8, 17.04], [2.82, 9.9, 17.13], [-2.82, 5.89, 17.13], [-4.23, 3.97, 17.21], [-1.41, 5.83, 19.05], [-5.64, 7.92, 19.13], [0.0, 11.93, 19.13], [-1.41, 1.99, 19.22], [-4.23, 3.85, 21.05], [-2.82, 5.94, 21.14], [2.82, 9.95, 21.14], [1.41, 8.03, 21.22], [-1.39, 1.8, 23.05], [-0.1, 12.0, 23.04], [-5.68, 8.02, 23.1], [-1.34, 6.03, 23.14], [-4.19, 7.98, 24.92], [2.76, 9.93, 25.08], [-2.82, 6.09, 24.96], [-4.11, 4.09, 24.97], [-1.85, 5.94, 27.09], [-0.42, 7.93, 26.7], [-0.12, 11.94, 26.53], [-1.7, 2.15, 27.29], [-2.81, 7.77, 47.09], [-1.29, 10.51, 46.08], [0.12, 6.57, 46.08], [-6.34, 4.97, 44.95], [-7.69, 9.03, 44.92], [-5.18, 7.55, 44.24], [-3.84, 3.58, 44.19], [-3.5, 10.25, 43.48], [-1.99, 6.14, 43.39], [-1.59, 12.76, 42.35], [-8.62, 8.74, 42.34], [-6.23, 7.33, 41.52], [0.81, 11.34, 41.52], [-5.28, 9.77, 40.52], [-3.87, 5.76, 40.52], [-0.67, 4.39, 39.66], [-2.08, 8.4, 39.66], [-7.33, 7.04, 38.8], [-0.28, 11.05, 38.8], [-6.38, 9.48, 37.8], [-4.97, 5.47, 37.8], [-2.61, 3.9, 36.81], [-4.02, 7.91, 36.81], [-0.82, 6.54, 35.95], [-2.23, 10.55, 35.95], [-7.48, 9.19, 35.09], [-6.07, 5.18, 35.09], [-3.75, 3.69, 34.11], [-5.14, 7.74, 34.13], [-2.76, 6.37, 33.19], [-4.22, 10.27, 32.99], [-0.97, 8.57, 30.93], [0.44, 5.03, 32.51], [0.81, 11.34, 31.35], [-6.34, 7.39, 31.55], [-3.87, 5.89, 30.65], [-5.5, 9.96, 30.43], [-3.74, 8.22, 28.96], [-1.41, 4.72, 30.0], [-8.45, 7.39, 29.13], [-5.63, 15.79, 47.09], [1.53, 2.49, 46.08], [-8.33, 6.57, 46.08], [2.11, 4.97, 44.95], [0.77, 9.03, 44.92], [3.27, 7.55, 44.24], [-6.66, 11.61, 44.19], [-0.68, 2.23, 43.48], [-4.8, 14.16, 43.39], [1.22, 4.74, 42.35], [-0.17, 8.74, 42.34], [2.22, 7.33, 41.52], [-7.64, 11.34, 41.52], [-2.47, 1.75, 40.52], [-6.69, 13.78, 40.52], [-3.49, 12.42, 39.66], [-10.53, 8.4, 39.66], [1.13, 7.04, 38.8], [-8.74, 11.05, 38.8], [2.07, 9.48, 37.8], [3.48, 5.47, 37.8], [-5.43, 11.92, 36.81], [4.43, 7.91, 36.81], [-9.27, 6.54, 35.95], [0.59, 2.53, 35.95], [0.98, 9.19, 35.09], [2.39, 5.18, 35.09], [-6.53, 11.74, 34.11], [3.3, 7.74, 34.07], [-5.56, 14.27, 33.1], [-1.31, 2.28, 33.18], [-9.44, 8.91, 32.5], [-2.28, 12.63, 32.0], [-7.76, 11.49, 31.45], [2.27, 7.5, 31.28], [-6.7, 14.03, 30.46], [-2.3, 2.13, 30.45], [0.07, 0.55, 29.76], [-4.49, 12.44, 29.3], [1.6, 3.6, 28.81]], "largest_force_eV_per_A": 0.049}, "notes_on_the_results": {"warnings": ["RbSmSe₂'s bare levels, and so the dipole, are those of its partly filled plane, and may be far from a real surface's. So may the line-up, where the crystals hardly bond.", "The joined cell has rearranged, moving an atom of Rb in RbSmSe₂ by 3.5 Å, and another search could end elsewhere."]}, "run_times": ["structure search with the learned potential PET-MAD and D3 (212 atoms): 558 s on 16 vCPUs (AMD EPYC).", "r²SCAN+rVV10 potentials and edges of a bulk crystal in our DFT code, 2 runs (4 atoms): 5 s each on 16 vCPUs (AMD EPYC).", "HSE06 band edges of a bulk crystal in our DFT code (4 atoms): 8 s on 16 vCPUs (AMD EPYC).", "HSE06 band edges of a bulk crystal in our DFT code (4 atoms): 21 s on 16 vCPUs (AMD EPYC).", "r²SCAN+rVV10 relaxation of a slab in our DFT code, 3 runs (80 to 212 atoms): 206 to 653 s each on 16 vCPUs (AMD EPYC, Intel Xeon).", "r²SCAN+rVV10 single point of a slab in our DFT code, 3 runs (80 to 212 atoms): 91 to 228 s each on 16 vCPUs (AMD EPYC, Intel Xeon)."]}